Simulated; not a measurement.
{"formula": "Cm2WN4", "space_group": "Fddd", "property": "magnetic ground state among collinear orders", "method": {"name": "r²SCAN", "program": "dft", "known_error": "On compounds of Ce, Yb and the actinides in our tests, it told rightly whether a magnet has a net moment or is an antiferromagnet in 29 of 41, and gave moments to 30 of 43 that have no magnetic order."}, "notes": ["The moments are spins alone, and a site's is that within a sphere whose radius is about 0.4 of its atom's shortest bond.", "The values with spin–orbit coupling rest on a further run, with no atom moved and the spins started along c. All the others leave it out.", "Nearly all the compounds of Cm from which the hull is built are copies of like elements' compounds, so a missing competing phase is likelier than usual.", "The gap in r²SCAN is typically 20 to 30% too narrow, by our tests.", "With spin–orbit coupling a gap in r²SCAN is usually too narrow, so it needn't be nearer the real one than the gap without."], "caution": "Some of these results are doubtful; see the notes after them.", "values": {"magnetic_order": "antiferromagnetic", "kind_of_order_is_decided_in_this_method": true, "net_moment_μB_per_formula_unit": 0.0, "site_moments_μB": {"Cm": [6.38, -6.38]}, "with_spin_orbit": {"sizes_of_spin_moments_μB": {"Cm": 6.2}}, "without_it_on_the_same_k_points": {"sizes_of_spin_moments_μB": {"Cm": 6.38}}, "list_of_orders": [{"order": "the ground state's order (spins opposed in all of the Cm–Cm pairs at 3.53 Å, all at 3.84 Å, all at 3.98 Å and none at 4.44 Å)", "energy_meV_per_magnetic_atom": -19.4}, {"order": "spins opposed in all of the Cm–Cm pairs at 3.53 Å, half at 3.84 Å, all at 3.98 Å and half at 4.44 Å", "energy_meV_per_magnetic_atom": -17.1}, {"order": "spins opposed in all of the Cm–Cm pairs at 3.53 Å, half at 3.84 Å, none at 3.98 Å and half at 4.44 Å", "energy_meV_per_magnetic_atom": -16.4}, {"order": "spins opposed in none of the Cm–Cm pairs at 3.53 Å, all at 3.84 Å, none at 3.98 Å and all at 4.44 Å", "energy_meV_per_magnetic_atom": -14.1}, {"order": "parallel spins", "energy_meV_per_magnetic_atom": 0}]}, "structure": {"origin_choice": 2, "cell": {"a": 6.597, "b": 10.468, "c": 12.743}, "sites": [["Cm", "16f", 0.125, 0.435, 0.125], ["W", "8a", 0.125, 0.125, 0.125], ["N", "32h", 0.0357, 0.2594, 0.4492]], "relaxed_in": "r²SCAN", "starting_structure": "a guess, made by putting other elements into another crystal's structure, with its cell estimated from like compounds, by learned potentials and a fit to DFT's volumes"}, "ground_state": {"method": "r²SCAN", "program": "dft", "energy_above_hull_meV_per_atom": 0}, "notes_on_the_results": {"notes": ["By their coarse meshes of k-points, the list's energies can be several meV off.", "Spins are opposed in all of the Cm–Cm pairs at 3.53 Å and in all at 3.84 Å. The spins form alternating (010) layers, 1.4 Å apart.", "This is the lowest state found from 11 collinear starts. The list's distances and energies, per Cm, are from rougher runs with fewer k-points, on the structure relaxed from parallel spins. With the two compared states relaxed and with the full k-points, this state lies 19.6 meV per Cm below parallel spins. The list leaves out further states, from −13.8 up."]}}